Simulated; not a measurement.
{"film": "amorphous In–Ga–Zn oxide (In:Ga:Zn = 1:3:2)", "defect": "an oxygen vacancy", "series": "Oxygen vacancies in amorphous In–Ga–Zn oxide (In:Ga:Zn = 1:3:2), from site to site", "method": "Plane-wave PAW DFT in our DFT code, at the one k-point (¼, ¼, ¼) and at the film's own fixed lattice. r²SCAN found the structures, with the middle of a smooth cutoff at 330 eV in the searches and then at 540 eV. HSE06, DD-PBE0 and HISS are single points at those structures, at 510 eV. DD-PBE0 has 1/ε∞ = 0.294 of exact exchange, by the film's calculated ε∞, and HISS is a double range-separated hybrid. An even number of electrons was relaxed without spin, and then tested for a lower magnetic state in r²SCAN, but in the hybrids only at saddles with a narrow gap. \"HSE06, relaxed\" is no single point, but has each structure converged again in HSE06. At each charge DFT relaxed starting structures about the site, and for a full shell that stayed there a learned potential proposed more. The lowest form at the site was taken, which needn't be the lowest in the cell. Where hops were searched, it then settled, step by step, into any lower minimum that it reaches with its electrons kept, either over less than 0.2 eV or, if that minimum is no hop away, by a way no higher than its lowest hop. Values are for the settled form unless they say otherwise. A vacancy lies at that O site of the perfect film which is left over when all O are matched to those by the least movement, so it can move while trapped electrons stay on some of the same metals. An ionised one often settles at another site, and its main level then includes that move. Annealing, which wasn't done, would let an ionised one find lower sites and the glass close up further about it, and so raise its levels. A hop moves an O or H by over 1.5 Å to another site, or changes what an H is bonded to. It keeps any trapped electrons at every minimum and saddle on its way, and in r²SCAN has a barrier back of at least 0.15 eV. Its barrier is r²SCAN's highest saddle over the start, with no zero-point energy or correction for images. Where it has several, those within 0.1 eV of that one were tested too, and some lower ones, as where its prefactor is large. Its rate adds the waiting time over any of them that lengthens the wait by a quarter or more in some method. An untested one may still be the slowest. A rate is along that one way, and counts no time in any minimum but the start. A hop's end may fall further. A single hop may be undone, so these aren't the activation energies of diffusion. Climbing-image nudged elastic bands (NEBs) ran towards the likeliest neighbouring minima. A saddle was sought at each hump, and any that converged was relaxed down both sides, until saddles, or NEBs with no hump, joined the two ends, or a few rounds had run. The lowest hops found are given, with each sort of end in turn. Rates are from harmonic transition-state theory with quantum modes and no thermal expansion, times Skodje and Truhlar's tunnelling factor for a parabolic barrier. A prefactor is one saddle's rate divided by exp(−barrier/kT), so it includes the zero-point energy, which the barrier leaves out. Every method's rate has r²SCAN's prefactor, in which any other mode within 15 cm⁻¹ of zero counts as 15. The modes are the whole cell's, at the lower cutoff. Structures and charges are r²SCAN's. In, Ga and Zn count as bonded to O within 2.65, 2.35 and 2.5 Å, and to H within 2.45, 2.2 and 2.25. A bond to O is broken or made if it passes that by 0.15 Å on both sides. Coordinates are in Å from the O, the vacant site, the H or the middle of two H.", "film's_making": "The film is modelled by 8 cubic, periodic and stoichiometric cells of 168 atoms, with no surface and no hydrogen of their own. A learned potential cooled each from a melt, at 10 K/ps from 1,900 to 700 K, at no pressure. r²SCAN relaxed the cells to zero pressure, though a cube keeps a shear stress of about 1 GPa, and aged them: it put a vacancy (neutral, and +2) or a proton at each O, or a hydride beside each metal atom, relaxed, undid that and relaxed again, and kept any form that was over 0.04 eV lower with no O–O or metal–metal bond. A wider search can still find lower ones. A sputtered or ALD film isn't made so, and its structure may differ.", "known_errors": "At 34 sites r²SCAN's search was repeated with twice the effort and another seed. Of their 50 lowest barriers, 37 stayed within 0.05 eV. The rest moved by a median of 24%, and three several-fold, mostly as the defect began in another form. At the full cutoff and with opposite finite differences, 12 hops' r²SCAN prefactors moved by 0.08 of a decade (root mean square; 20%), but the harmonic approximation itself wasn't tested. Converged again in cells eight times as large, in r²SCAN at the lower cutoff, 61 barriers moved by 0.10 eV (root mean square; 12% of their mean), and most where the defect rearranges the film widely. Nine more had saddles whose filled level lay over r²SCAN's conduction edge or within 0.3 eV of it, and at least four of those ionised. Even with their electrons kept at the defect, the nine fell by 25% on average (17% in HSE06 at those structures), and two by over 75%. At the same structures, 31 r²SCAN barriers differed in VASP by 0.05 eV (root mean square; 6%). Against the RPA at the same structures, 36 barriers of defects with H were on average 12% lower in r²SCAN, and 7 to 8% in HSE06 and DD-PBE0, while HISS's scattered by 12%. For 24 of bare vacancies, the root mean square difference was 5% in HSE06 and DD-PBE0, 10% in r²SCAN and 14% in HISS. ", "lab_check": "We found no measured barrier or rate that is known to be this defect's, so these values are unchecked. Models of films' anneals and transistors' drift that were built on like calculations have missed their tests against measurements.", "cell": {"atoms": "In12 Ga36 Zn24 O96", "side_Å": 12.81, "film's_density_g/cm³": 5.48}, "site": "cell 2, site 142 (InGa2), an O that was chosen at random, apart from its cell's others", "charges": [{"charge": "+2", "start": {"vacant_O_site_in_the_perfect_film": {"its_metals_(and_how_many_O_each_has)": "Ga at 1.85 Å (4 O), Ga at 1.86 Å (4 O), In at 2.21 Å (5 O)", "Bader_charge_e": -1.31, "electron's_potential_energy_over_the_mean_at_O_eV": -0.48}}, "search": "14 relaxations at neighbouring places, 60 NEBs and 62 saddles", "hops": [{"hop": "the vacancy moves", "saddles_on_the_way": 2, "film's_change": {"furthest_move": "O by 2.25 Å", "move_over_0.5_Å": "8 O, 2 Zn, 3 Ga and 2 In", "bonds_broken": "3 In–O, 5 Ga–O and 5 Zn–O", "bonds_made": "1 In–O, 3 Ga–O and 2 Zn–O"}, "saddle": {"its_unstable_mode_moves_most": "O", "moving_O's_metals": "Ga at 1.84 Å (4 O), Ga at 1.94 Å (5 O), In at 2.59 Å (6 O), In at 2.59 Å (6 O)", "atoms_within_3.5_Å_of_the_moving_O_xyz": "O 0.00 0.00 0.00; Ga -0.17 1.54 1.01; Ga 1.06 -1.61 0.24; In -1.84 0.12 -1.83; In 1.92 1.12 -1.34; O -0.29 -1.20 -2.31; O 1.23 2.45 0.21; O -0.88 2.01 -1.90; O 2.68 -0.76 -0.85; O 0.13 -2.42 1.67; O 0.13 1.20 2.80; O 2.48 -1.75 1.54", "imaginary_wavenumber_cm⁻¹": 78}, "end": {"metals_about_the_emptied_site": "InGa2"}, "end_over_the_start_eV": {"r²SCAN": -0.92, "HSE06": -1.05, "DD-PBE0": -1.11, "HISS": -1.41, "HSE06, relaxed": -1.05}, "barrier_eV": {"r²SCAN": 0.9, "HSE06": 0.92, "DD-PBE0": 0.93, "HISS": 0.9, "HSE06, relaxed": 0.92}, "barrier's_range_across_methods": {"eV": 0.03, "percent_of_their_mean": 4}, "zero-point_change_eV": -0.01, "other_saddles_that_slow_it": [{"over_r²SCAN's_highest_eV": {"r²SCAN": -0.02, "HSE06": 0.0, "DD-PBE0": 0.0, "HISS": 0.05}, "imaginary_wavenumber_cm⁻¹": 65, "zero-point_change_eV": -0.02, "prefactor_THz": {"100 °C": 5.7, "250 °C": 5.5, "400 °C": 5.4}}], "rates": {"100 °C": {"prefactor_THz": 7.8, "log10_of_the_rate_per_second": {"r²SCAN": 0.5, "HSE06": 0.1, "DD-PBE0": -0.1, "HISS": -0.1, "HSE06, relaxed": 0.1}, "range_in_decades": 0.6}, "250 °C": {"prefactor_THz": 8.2, "log10_of_the_rate_per_second": {"r²SCAN": 3.9, "HSE06": 3.6, "DD-PBE0": 3.5, "HISS": 3.5, "HSE06, relaxed": 3.7}, "range_in_decades": 0.4}, "400 °C": {"prefactor_THz": 8.4, "log10_of_the_rate_per_second": {"r²SCAN": 5.8, "HSE06": 5.6, "DD-PBE0": 5.5, "HISS": 5.5, "HSE06, relaxed": 5.7}, "range_in_decades": 0.3}}, "notes": ["Its rates count the other saddle given too, while the barrier and the prefactor beside them are those of r²SCAN's highest alone. A height over it is from single points at both saddles, as the search left them, with spin tested only at a narrow gap. Relaxed HSE06 takes HSE06's."]}, {"hop": "the vacancy moves", "saddles_on_the_way": 1, "film's_change": {"furthest_move": "O by 3.15 Å", "move_over_0.5_Å": "5 O, 4 Ga and 2 Zn", "bonds_broken": "1 In–O, 3 Ga–O and 3 Zn–O", "bonds_made": "1 In–O, 4 Ga–O and 2 Zn–O"}, "saddle": {"its_unstable_mode_moves_most": "Ga", "moving_O's_metals": "Ga at 1.97 Å (5 O), Ga at 2.01 Å (5 O), Zn at 2.34 Å (5 O)", "atoms_within_3.5_Å_of_the_moving_O_xyz": "O 0.00 0.00 0.00; Ga -0.14 0.56 -1.88; Ga 1.77 -0.06 0.94; Zn 0.26 2.30 0.35; Ga -2.26 -1.39 -0.13; O 0.74 -1.02 -2.48; Zn -1.31 0.26 2.47; O -1.28 2.15 -1.31; O -1.22 1.98 1.66; O 2.16 1.87 0.28; O -2.92 -0.09 0.97; O 1.36 1.57 -2.29; O 1.50 0.52 2.74; O 1.82 -1.90 1.87; In -2.84 1.96 0.21; O 0.09 -3.39 -0.68", "imaginary_wavenumber_cm⁻¹": 99}, "end": {"metals_about_the_emptied_site": "Ga2Zn"}, "end_over_the_start_eV": {"r²SCAN": -0.59, "HSE06": -0.63, "DD-PBE0": -0.63, "HISS": -0.72, "HSE06, relaxed": -0.63}, "barrier_eV": {"r²SCAN": 1.28, "HSE06": 1.4, "DD-PBE0": 1.46, "HISS": 1.48, "HSE06, relaxed": 1.4}, "barrier's_range_across_methods": {"eV": 0.2, "percent_of_their_mean": 14}, "zero-point_change_eV": -0.06, "rates": {"100 °C": {"prefactor_THz": 61.0, "log10_of_the_rate_per_second": {"r²SCAN": -3.6, "HSE06": -5.1, "DD-PBE0": -5.9, "HISS": -6.3, "HSE06, relaxed": -5.1}, "range_in_decades": 2.7}, "250 °C": {"prefactor_THz": 51.0, "log10_of_the_rate_per_second": {"r²SCAN": 1.3, "HSE06": 0.2, "DD-PBE0": -0.4, "HISS": -0.6, "HSE06, relaxed": 0.2}, "range_in_decades": 1.9}, "400 °C": {"prefactor_THz": 47.0, "log10_of_the_rate_per_second": {"r²SCAN": 4.1, "HSE06": 3.2, "DD-PBE0": 2.7, "HISS": 2.6, "HSE06, relaxed": 3.2}, "range_in_decades": 1.5}}}, {"hop": "the vacancy moves", "saddles_on_the_way": 4, "at_the_highest": "a rearrangement on the way", "film's_change": {"furthest_move": "O by 2.73 Å", "move_over_0.5_Å": "10 O, 4 Ga, 2 Zn and 3 In", "bonds_broken": "4 In–O, 6 Ga–O and 5 Zn–O", "bonds_made": "2 In–O, 5 Ga–O and 2 Zn–O"}, "saddle": {"its_unstable_mode_moves_most": "O", "moving_O's_metals": "Ga at 1.94 Å (4 O), Ga at 1.95 Å (4 O), Ga at 2.17 Å (5 O), Ga at 2.33 Å (4 O)", "atoms_within_3.5_Å_of_the_moving_O_xyz": "O 0.00 0.00 0.00; Ga -1.25 -1.44 0.34; Ga 1.14 0.28 -1.56; Ga 1.66 -0.35 1.35; Ga -1.91 1.28 0.38; O 2.54 0.01 -0.30; O -2.32 -0.24 1.25; O -1.74 -1.60 -1.47; O 0.81 2.10 -1.78; O 0.55 -0.94 2.76; O -0.67 -2.94 1.16; O -2.58 1.45 -1.32; O 0.55 3.08 0.99", "imaginary_wavenumber_cm⁻¹": 87}, "end": {"metals_about_the_emptied_site": "Ga3"}, "end_over_the_start_eV": {"r²SCAN": 0.13, "HSE06": 0.13, "DD-PBE0": 0.14, "HISS": 0.03, "HSE06, relaxed": 0.13}, "barrier_eV": {"r²SCAN": 1.53, "HSE06": 1.61, "DD-PBE0": 1.67, "HISS": 1.66, "HSE06, relaxed": 1.61}, "barrier's_range_across_methods": {"eV": 0.14, "percent_of_their_mean": 9}, "zero-point_change_eV": -0.05, "rates": {"100 °C": {"prefactor_THz": 960.0, "log10_of_the_rate_per_second": {"r²SCAN": -5.7, "HSE06": -6.8, "DD-PBE0": -7.5, "HISS": -7.5, "HSE06, relaxed": -6.7}, "range_in_decades": 1.9}, "250 °C": {"prefactor_THz": 910.0, "log10_of_the_rate_per_second": {"r²SCAN": 0.2, "HSE06": -0.6, "DD-PBE0": -1.1, "HISS": -1.1, "HSE06, relaxed": -0.5}, "range_in_decades": 1.4}, "400 °C": {"prefactor_THz": 880.0, "log10_of_the_rate_per_second": {"r²SCAN": 3.5, "HSE06": 2.9, "DD-PBE0": 2.5, "HISS": 2.5, "HSE06, relaxed": 2.9}, "range_in_decades": 1.0}}}, {"hop": "the vacancy moves", "saddles_on_the_way": 2, "at_the_highest": "a rearrangement on the way", "film's_change": {"furthest_move": "O by 2.38 Å", "move_over_0.5_Å": "1 O, 3 Ga and 1 Zn", "bonds_broken": "3 Ga–O and 1 Zn–O", "bonds_made": "1 In–O and 3 Ga–O"}, "saddle": {"its_unstable_mode_moves_most": "O", "moving_O's_metals": "Ga at 1.91 Å (4 O), Zn at 1.94 Å (4 O)", "atoms_within_3.5_Å_of_the_moving_O_xyz": "O 0.00 0.00 0.00; Ga -0.84 0.92 1.45; Zn -1.62 -0.39 -0.99; Ga 0.80 -1.39 1.74; O -2.41 0.86 0.51; O -0.36 -0.35 2.66; O 2.36 -0.70 1.17; In 0.09 1.66 -2.31; O 2.55 1.84 -0.47; O 1.69 0.40 -2.68; Ga 3.29 0.10 -0.29; O -1.47 0.35 -2.95; Zn 1.63 -1.52 -2.58", "imaginary_wavenumber_cm⁻¹": 172}, "end": {"metals_about_the_emptied_site": "Ga2Zn"}, "end_over_the_start_eV": {"r²SCAN": 0.73, "HSE06": 0.65, "DD-PBE0": 0.59, "HISS": 0.44, "HSE06, relaxed": 0.65}, "barrier_eV": {"r²SCAN": 1.73, "HSE06": 1.72, "DD-PBE0": 1.72, "HISS": 1.7, "HSE06, relaxed": 1.72}, "barrier's_range_across_methods": {"eV": 0.04, "percent_of_their_mean": 2}, "zero-point_change_eV": 0.02, "rates": {"100 °C": {"prefactor_THz": 4.8, "log10_of_the_rate_per_second": {"r²SCAN": -10.7, "HSE06": -10.5, "DD-PBE0": -10.5, "HISS": -10.3, "HSE06, relaxed": -10.5}, "range_in_decades": 0.5}, "250 °C": {"prefactor_THz": 5.9, "log10_of_the_rate_per_second": {"r²SCAN": -3.9, "HSE06": -3.8, "DD-PBE0": -3.8, "HISS": -3.6, "HSE06, relaxed": -3.8}, "range_in_decades": 0.3}, "400 °C": {"prefactor_THz": 6.4, "log10_of_the_rate_per_second": {"r²SCAN": -0.2, "HSE06": 0.0, "DD-PBE0": -0.1, "HISS": 0.1, "HSE06, relaxed": 0.0}, "range_in_decades": 0.3}}}]}, {"charge": "0", "start": {"vacant_O_site_in_the_perfect_film": {"its_metals_(and_how_many_O_each_has)": "Ga at 1.85 Å (4 O), Ga at 1.86 Å (4 O), In at 2.21 Å (5 O)", "Bader_charge_e": -1.31, "electron's_potential_energy_over_the_mean_at_O_eV": -0.48}, "trapped_electrons": {"in_a_bond_whose_level_is_mixed_with_r²SCAN's_highest_valence_state,_or_lies_under_it": "Ga with 3 O (and gains 0.62 e), Ga with 3 O (and gains 0.61 e)", "closest_of_those_metals": "Ga–Ga at 2.51 Å, against 3.18 in the perfect film"}}, "search": "15 relaxations at neighbouring places, 12 NEBs and 14 saddles", "ionising": "It can give electrons to the conduction band. In r²SCAN the lowest such way found has its top 1.21 eV over the start. That is only an upper bound, and has no rate, since the band lies well over its true edge at this k-point. That way is lower than any hop that was found at this charge, so in r²SCAN it would probably ionise first.", "hops": [{"hop": "the vacancy moves", "saddles_on_the_way": 3, "at_the_highest": "a rearrangement on the way", "film's_change": {"furthest_move": "O by 2.42 Å", "move_over_0.5_Å": "7 O, 2 Ga, 1 In and 1 Zn", "bonds_broken": "1 In–O, 1 Ga–O and 3 Zn–O", "bonds_made": "1 In–O and 3 Ga–O"}, "saddle": {"its_unstable_mode_moves_most": "O", "moving_O's_metals": "Ga at 1.84 Å (3 O), Zn at 2.14 Å (5 O), Ga at 2.27 Å (4 O)", "atoms_within_3.5_Å_of_the_moving_O_xyz": "O 0.00 0.00 0.00; Ga 0.18 0.17 -1.82; Zn -0.94 0.56 1.85; Ga -1.98 -0.92 -0.62; Ga 2.48 0.47 1.04; O -2.72 0.37 0.52; Zn 0.48 2.74 -0.24; O -0.87 2.42 1.26; O -0.82 -1.15 2.79; O 1.37 1.55 -2.37; O -1.88 -2.51 0.29; O 1.35 -0.97 -2.69; O 2.33 -1.43 1.64; O 2.32 2.21 0.12; O 1.65 0.81 2.81; O 0.68 -3.20 -0.92; O -1.04 2.83 -1.61; In -2.53 2.41 -0.17", "imaginary_wavenumber_cm⁻¹": 209}, "end": {"trapped_electrons": {"of_the_highest_filled_level": "In with 4 O has 26% (and gains 0.83 e), Zn with 4 O has 8% (and gains 0.12 e)", "closest_of_those_metals": "In–Zn at 2.68 Å, against 3.08 in the perfect film"}, "metals_about_the_emptied_site": "Ga2Zn"}, "end_over_the_start_eV": {"r²SCAN": 0.97, "HSE06": 1.01, "DD-PBE0": 1.07, "HISS": 1.22}, "barrier_eV": {"r²SCAN": 1.41, "HSE06": 1.48, "DD-PBE0": 1.55, "HISS": 1.72, "HSE06, relaxed": 1.48}, "barrier's_range_across_methods": {"eV": 0.31, "percent_of_their_mean": 20}, "zero-point_change_eV": -0.05, "rates": {"100 °C": {"prefactor_THz": 33.0, "log10_of_the_rate_per_second": {"r²SCAN": -5.5, "HSE06": -6.4, "DD-PBE0": -7.4, "HISS": -9.7, "HSE06, relaxed": -6.5}, "range_in_decades": 4.2}, "250 °C": {"prefactor_THz": 28.0, "log10_of_the_rate_per_second": {"r²SCAN": -0.1, "HSE06": -0.8, "DD-PBE0": -1.4, "HISS": -3.1, "HSE06, relaxed": -0.8}, "range_in_decades": 3.0}, "400 °C": {"prefactor_THz": 26.0, "log10_of_the_rate_per_second": {"r²SCAN": 2.9, "HSE06": 2.3, "DD-PBE0": 1.8, "HISS": 0.5, "HSE06, relaxed": 2.3}, "range_in_decades": 2.3}}, "notes": ["At the end, in r²SCAN, the highest filled level lies over the conduction edge or within 0.3 eV of it, so in a larger cell the band may take its electrons.", "At the end, relaxing in HSE06 led to another structure, with a move of 0.8 Å, so that has no value."]}]}], "note_on_the_runs": "A run of rough relaxations has up to four, with the time of all and the steps of the longest.", "run_times": ["rough r²SCAN relaxations of a search, in our DFT code, 8 runs (167 atoms): 252 to 482 s each on 8 vCPUs (AMD EPYC, Intel Xeon).", "rough r²SCAN bands, with their saddles and descents, in our DFT code, 72 runs (167 atoms): 76 to 2,219 s each on 8 vCPUs (AMD EPYC, Intel Xeon).", "r²SCAN saddle search and single point, in our DFT code, 6 runs (167 atoms): 182 to 388 s each on 8 vCPUs (AMD EPYC).", "single points in HSE06, DD-PBE0, HISS, with the search for lower states, in our DFT code, 5 runs (167 atoms): 38 to 53 s each on one H100.", "HSE06 saddle search and single point, in our DFT code, 3 runs (167 atoms): 30 to 70 s each on one H100.", "r²SCAN relaxation and single point, in our DFT code, 5 runs (167 atoms): 164 to 253 s each on 8 vCPUs (AMD EPYC, Intel Xeon).", "single points in HSE06, DD-PBE0, HISS, with the search for lower states, in our DFT code, 5 runs (167 atoms): 39 to 50 s each on one H200.", "HSE06 relaxation and single point, in our DFT code, 3 runs (167 atoms): 23 to 55 s each on one H100.", "the whole cell's rough r²SCAN force constants, by finite differences, in our DFT code, 4 runs (167 atoms): 149 to 172 s each on one H200.", "the whole cell's rough r²SCAN force constants, by finite differences, in our DFT code, 4 runs (167 atoms): 175 to 178 s each on one H100.", "HSE06 saddle search and single point, in our DFT code, 2 runs (167 atoms): 28 to 31 s each on one H200.", "HSE06 relaxation and single point, in our DFT code, 2 runs (167 atoms): 31 to 34 s each on one H200.", "single points in r²SCAN, HSE06, DD-PBE0, HISS, with the search for lower states, in our DFT code, 2 runs (167 atoms): 41 to 45 s each on one H100."]}